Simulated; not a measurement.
{"formula": "LiSr2AtO6", "space_group": "C2/m", "property": "effective masses", "method": {"name": "r²SCAN without spin–orbit coupling or phonons, as the bare bands' conductivity masses, averaged over each edge's carriers at 300 K", "program": "The DFT code and BoltzTraP2 26.3.1", "known_error": "In our tests against HSE06 with spin–orbit coupling, r²SCAN's mean masses were 8% off for the electrons of 12 semiconductors and 13% off for the holes of nine, which were mostly too light."}, "notes": ["A carrier's mass is the harmonic mean over directions.", "The distance to the next band is the least at one k-point, among the states within 0.1 eV of the edge.", "Spin–orbit coupling on its heavy atoms can change the masses markedly.", "Coordinates of k are in the reciprocal axes of the conventional cell.", "The remaining notes are on the crystal's structure and ground state.", "Nearly all the compounds of At from which the hull is built are copies of like elements' compounds, so a missing competing phase is likelier than usual.", "Spin–orbit coupling, left out unless a result names it, is strong in At. In our r²SCAN tests it raised four astatides' formation energies by 0.2 eV per At atom, lowered KAtF₄'s by as much, and narrowed the astatides' gaps by up to 0.9 eV.", "The gap in r²SCAN is typically 20 to 30% too narrow, by our tests."], "structure": {"cell": {"a": 9.92, "b": 5.703, "c": 5.793, "beta": 125.48}, "sites": [["Li", "2a", 0, 0, 0], ["Sr", "4i", 0.2507, 0, 0.7451], ["At", "2d", 0, 0.5, 0.5], ["O", "4i", 0.2597, 0, 0.1898], ["O", "8j", 0.0379, 0.2558, 0.2993]], "relaxed_in": "r²SCAN", "starting_structure": "a guess, made by putting other elements into another crystal's structure, with its cell estimated from like compounds, by learned potentials and a fit to DFT's volumes"}, "values": {"electron_mass_mₑ": 0.82, "electron_masses_by_direction_mₑ": {"along b": 0.66, "at 5° from the normal to the bc plane": 0.88, "at 5° from c": 0.99}, "electron_density_of_states_mass_mₑ": 0.79, "effective_density_of_conduction_states_at_300_K_per_cm3": 1.8e+19, "conduction_bottom_at": "Γ", "distance_to_the_next_conduction_band_eV": 4.41, "hole_mass_mₑ": 2.3, "hole_masses_by_direction_mₑ": {"along b": 1.4, "along c": 2.5, "normal to the bc plane": 5.6}, "hole_density_of_states_mass_mₑ": 6.9, "effective_density_of_valence_states_at_300_K_per_cm3": 4.5e+20, "valence_top_at": "zone-boundary point k = (1, 0, 0)", "distance_to_the_next_valence_band_eV": 0.09}, "ground_state": {"method": "r²SCAN", "program": "dft", "energy_above_hull_meV_per_atom": 0, "magnetic_order": "none"}, "notes_on_the_results": {"notes": ["The remaining notes are on the crystal's structure and ground state.", "The crystal's relaxation began in space group P-1 with 10 atoms in the primitive cell, and ended within 0.03 Å of the higher symmetry of space group C2/m."]}, "run_times": {"this_property": ["r²SCAN single point with band energies, 5 runs (10 atoms, 4×4×4 k-mesh): from 8 s (bands at 320 k-points) to 13 s (bands at 263 k-points) on 16 vCPUs, summing to 52 s.", "BoltzTraP2, band interpolation and Boltzmann transport (10 atoms, 4 bands, 728 irreducible k-points): 15 s on 4 vCPUs (Intel Xeon).", "Together these used 15 vCPU-minutes."]}}